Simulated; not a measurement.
{"material": "amorphous Si₁₄Ga₅Te₇₂.₁Se₈.₉", "family": "chalcogenide glasses", "design": {"Ge": 0, "As": 0, "Sb": 0, "Si": 14, "Ga": 5, "chalcogens": {"Te": 89, "Se": 11}}, "nominal_atomic_percent": {"Si": 14, "Ga": 5, "Te": 72.09, "Se": 8.91}, "method": "One small cell of this glass, which a learned potential quenched from the melt. r²SCAN-D3 in the DFT code relaxed the atoms without spin, in a cell whose volume the potential had set, and HSE06 was run on the result. A gap lies between a cell's highest filled and lowest empty levels at Γ. The gap without tail states leaves about four orbitals per hundred atoms out of each band. The formation energy is from the elements' crystals, with no correction. The quench is many orders of magnitude faster than any real melt's, and the glass has no hydrogen or pores, so a deposited film may be denser or lighter. This composition may crystallise or unmix when it is really melted. In tests r²SCAN-D3 lowered the potential's resting cells by 20 to 75 meV/atom, so the potential's structures are approximate.", "check_against_measurements": "None of these values has been checked against measurements.", "atoms_in_the_cell": {"Ga": 4, "Se": 7, "Si": 11, "Te": 57}, "shows_crystalline_order": false, "formation_energy_ev_per_atom": -0.035, "r2scan_gap_ev": 0.329, "r2scan_gap_without_tail_states_ev": 1.054, "hse06_gap_ev": 0.495, "hse06_gap_without_tail_states_ev": 1.419, "relaxation": {"converged": true, "steps": 21, "energy_change_ev": -3.462, "largest_force_left_ev_per_angstrom": 0.039}, "structure_from_the_learned_potential": {"cubic_cell_side_angstrom": 14.124, "positions_angstrom": {"Ga": [[2.251, 12.336, 0.141], [10.959, 5.053, 4.002], [3.682, 6.233, 9.936], [2.658, 1.796, 4.732]], "Se": [[6.315, 13.653, 6.796], [2.536, 4.225, 4.753], [8.625, 8.698, 10.854], [11.812, 14.095, 13.39], [5.509, 6.54, 11.515], [6.425, 11.723, 3.823], [4.71, 0.945, 3.781]], "Si": [[2.907, 10.579, 3.345], [0.289, 4.12, 4.702], [10.546, 12.37, 12.58], [13.988, 3.09, 2.659], [14.119, 4.989, 10.499], [7.436, 6.788, 10.363], [13.623, 13.783, 12.019], [5.012, 13.166, 4.949], [4.973, 0.88, 8.069], [7.182, 10.11, 9.806], [4.921, 11.095, 2.212]], "Te": [[1.976, 8.256, 9.64], [1.867, 10.224, 12.741], [2.594, 1.15, 7.292], [8.016, 3.797, 12.945], [1.241, 4.301, 0.877], [9.906, 10.47, 5.942], [7.516, 3.46, 2.634], [9.208, 5.021, 10.799], [10.662, 13.843, 6.809], [4.471, 13.987, 10.336], [8.094, 12.933, 12.841], [8.196, 12.417, 9.443], [9.895, 3.865, 6.139], [3.675, 11.498, 9.313], [10.471, 7.902, 6.793], [13.26, 6.337, 4.425], [4.284, 5.858, 7.37], [11.407, 10.253, 13.767], [5.319, 4.942, 1.85], [11.522, 3.323, 2.043], [6.469, 9.394, 7.499], [9.882, 12.944, 2.547], [5.715, 9.029, 0.971], [3.681, 2.962, 0.82], [13.533, 2.935, 6.772], [2.814, 8.049, 3.6], [9.254, 7.013, 3.601], [12.243, 8.232, 8.903], [0.02, 7.092, 11.911], [10.906, 11.95, 10.116], [2.326, 4.037, 10.509], [13.851, 11.355, 11.276], [7.217, 6.725, 7.78], [4.744, 12.919, 0.519], [2.386, 7.906, 6.826], [11.854, 10.786, 4.012], [14.068, 9.662, 5.451], [12.921, 8.001, 1.625], [0.702, 0.813, 3.211], [8.956, 6.948, 0.868], [12.649, 3.305, 11.679], [2.975, 11.791, 5.576], [13.647, 11.042, 7.792], [13.154, 5.51, 8.198], [0.859, 11.412, 2.163], [6.29, 2.97, 8.728], [13.424, 13.644, 6.746], [5.96, 2.437, 11.487], [8.256, 0.456, 0.953], [3.165, 7.943, 0.796], [13.354, 1.192, 10.009], [5.165, 10.293, 11.311], [10.305, 0.907, 4.341], [12.486, 5.971, 13.979], [8.938, 9.746, 0.827], [1.522, 0.487, 13.217], [7.247, 3.647, 5.425]]}}, "structure_relaxed_by_dft": {"cubic_cell_side_angstrom": 14.124, "positions_angstrom": {"Ga": [[1.784, 12.431, 14.092], [11.31, 4.986, 3.817], [3.728, 6.036, 9.923], [2.905, 1.738, 4.538]], "Se": [[6.335, 13.145, 6.603], [2.861, 4.194, 4.559], [8.377, 8.859, 10.972], [11.58, 0.33, 13.545], [5.507, 6.475, 11.501], [6.298, 11.541, 3.485], [5.059, 1.011, 3.736]], "Si": [[2.771, 10.59, 3.076], [0.612, 4.13, 4.516], [10.149, 12.859, 12.721], [0.152, 3.061, 2.509], [0.056, 4.935, 10.612], [7.435, 6.824, 10.388], [13.239, 14.112, 11.987], [5.073, 13.087, 4.681], [5.084, 0.543, 7.776], [6.661, 10.174, 10.269], [4.709, 11.192, 1.865]], "Te": [[2.153, 8.13, 9.411], [1.47, 10.629, 12.225], [2.746, 1.08, 7.113], [8.334, 2.959, 12.128], [1.399, 4.31, 0.648], [9.959, 10.225, 6.689], [7.835, 3.471, 1.922], [9.419, 5.354, 11.042], [10.646, 13.877, 6.836], [4.561, 13.768, 10.129], [7.783, 13.372, 13.427], [7.493, 12.648, 10.153], [10.489, 3.528, 5.849], [3.613, 11.225, 9.207], [10.244, 7.601, 7.499], [13.516, 6.337, 4.419], [4.611, 5.492, 7.445], [10.976, 10.564, 13.544], [5.703, 5.209, 1.398], [11.831, 3.374, 1.823], [5.687, 9.554, 8.023], [10.727, 12.582, 2.687], [5.665, 9.209, 0.495], [3.88, 3.176, 0.667], [13.658, 3.11, 6.553], [3.15, 8.1, 3.485], [9.413, 6.812, 3.93], [11.953, 7.789, 9.908], [0.17, 7.18, 11.852], [10.296, 12.728, 10.19], [2.357, 3.921, 10.592], [13.096, 11.582, 11.35], [7.245, 6.764, 7.779], [4.193, 13.203, 0.554], [2.514, 7.285, 6.784], [11.462, 9.821, 4.425], [14.068, 9.63, 5.717], [13.63, 7.982, 1.885], [0.92, 0.765, 3.084], [9.088, 7.125, 1.26], [12.608, 3.507, 11.968], [2.804, 12.02, 5.166], [13.551, 10.927, 8.043], [13.072, 5.568, 8.38], [0.56, 11.203, 1.995], [6.748, 2.441, 8.166], [13.388, 13.577, 7.283], [5.96, 2.767, 10.836], [8.618, 0.096, 1.874], [3.272, 7.729, 0.742], [12.85, 1.521, 9.997], [4.613, 10.364, 11.791], [10.818, 0.88, 4.333], [12.235, 6.997, 13.895], [9.069, 9.971, 1.467], [1.187, 0.638, 13.12], [7.757, 3.556, 4.743]]}}, "run_times": ["a learned potential's quench at 0.5 K/ps in LAMMPS, 4 melts to a run, 4 runs (399 to 401 atoms): 7,049 to 7,253 s each on 4 vCPUs (AMD EPYC).", "a learned potential's quench of 6 small cells in LAMMPS (79 atoms): 246 s on 4 vCPUs (AMD EPYC).", "r²SCAN-D3 relaxation, 6 runs (79 atoms): 183 to 784 s each on 16 vCPUs (AMD EPYC, Intel Xeon).", "r²SCAN-D3 single point, 6 runs (79 atoms): 10 to 19 s each on 16 vCPUs (AMD EPYC).", "HSE06 single point, 6 runs (79 atoms): 27 to 47 s each on 16 vCPUs (AMD EPYC)."]}